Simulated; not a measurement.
{"property": "nucleation of a metal on a surface: a small cluster, flat against heaped", "metal": "Ru", "atoms": 2, "substrate": "monolayer 1T-PtSe₂", "series": ["Ru clusters on monolayer 1T-PtSe₂, by the number of atoms", "Clusters of 2 atoms on monolayer 1T-PtSe₂, by the metal", "Clusters of 2 Ru atoms, by the substrate"], "slab": "It's one free-standing layer. Its cell has 48 atoms.", "method": "Plane-wave PAW DFT, with a dipole correction, a 2×2 k-mesh and 0.03 eV of Gaussian smearing, from which the energies are extrapolated to none. r²SCAN+rVV10 (cutoff 570 eV) chose the structures. PBEsol (420 eV) and rev-vdW-DF2 (420 eV) relaxed those again wherever they give a value, with no wider search. Each of these has its own lattice constant. HSE06+D3(BJ) (420 eV) gives single points on r²SCAN+rVV10's structures. In the DFT code each final energy had a search for lower electronic states with collinear spins, which doesn't try every magnetic order. There is no spin–orbit, zero-point or thermal term, and no vibrations were calculated. The free atom is in each method's lowest state, which needn't be the real atom's.", "search": "The learned potentials PET-MAD-S v1.6.0 and PET-OMat-S v1.0.0 (with D3) and a third one relaxed 350 random, grown and altered starts, and any that split or came within 4.3 Å of its periodic image was dropped. r²SCAN+rVV10 at 450 eV on a 1×1 k-mesh shifted off Γ began to relax 17 of their low structures, and went on with 7, of which 3 had the full settings. A potential also chose some of the relaxations' steps, but every structure here ends on DFT's own forces (at most 0.06 eV/Å, or 0.08 in the other relaxed methods).", "definitions": "A cluster is heaped if an atom sits on top of others, or stands over 1.2 Å above one and clearly further from the slab, so an upright one counts. Any other is called flat, and can be tilted, puckered or even three-dimensional. Either may be a saddle. One under which a bond of the slab has parted counts apart, as reacted. Reactions, alloying and defects weren't searched for. But for their difference, the energies are of the lower of flat and heaped, and a positive binding is a gain.", "known_errors": "This method missed our own marks against measurements. In r²SCAN+rVV10, dimers' binding on metals had a median error of 47% (0.09 eV; always guessing the measured median gives 34%), too strong in 6 of 14, with the right sign in 10 of 11 changes over 0.1 eV. Lone atoms' binding, nearly all on metals, had a median error of 26% (0.53 eV; always guessing the measured median gives 15%), too strong in 21 of 26, with the right sign in 48 of 62 changes over 0.1 eV. Whether the flat cluster of six is the lower gave the observed wetting in 50 of 59 pairs, and wrongly said 'wets' in 9 and 'does not wet' in 0, while guessing that metals alone are wetted gets 50. No nitride, silica or passivated face was among these. A search of twice the effort from another seed, on 25 random pairs of this sort, ended over 0.1 eV lower for 8 of 129 structures and as much higher for 1 (by at most 1.2 eV, or 11% of that one's binding against free atoms). It found 6 forms that the first hadn't, and missed 3. With a denser mesh (and a metal one layer thicker) or a wider sheet, the binding per atom of 12 clusters of four against free atoms moved by at most 0.09 eV (2%). Heaped less flat moved by at most 0.11 eV (10% of its mean size), but for one case whose new search missed the lowest heap, by 2.0 eV.", "doubts": ["Some of these results are doubtful; see the notes after them."], "energies_eV": {"heaped less flat, for the whole cluster (positive if flat is lower)": {"r²SCAN+rVV10": 0.53, "HSE06+D3(BJ)": 0.8}, "binding per atom, against lone adatoms": {"r²SCAN+rVV10": 0.06, "HSE06+D3(BJ)": 0.11}, "binding of the last atom, against a lone adatom": {"r²SCAN+rVV10": 0.12, "HSE06+D3(BJ)": 0.23}, "energy per atom over the bulk metal": {"r²SCAN+rVV10": 3.58}, "binding per atom, against free atoms": {"r²SCAN+rVV10": 3.09, "HSE06+D3(BJ)": 2.83}}, "agreement_on_the_sign": {"heaped less flat, for the whole cluster (positive if flat is lower)": "all 2 methods agree", "binding per atom, against lone adatoms": "all 2 methods agree"}, "changes_of_form": ["In PBEsol the flat cluster reacted with the surface.", "In rev-vdW-DF2 the flat cluster reacted with the surface.", "The methods' values for the flat cluster are of unlike magnetic states, whose atoms' moments sum to 3.3 μB in r²SCAN+rVV10, 0.0 μB in PBEsol, 0.0 μB in rev-vdW-DF2 and 3.5 μB in HSE06+D3(BJ)."], "reacted_over_the_lowest_intact_in_r²SCAN+rVV10_eV": -1.62, "structures_in_r²SCAN+rVV10": {"surface_cell_ang": [[14.74, 0.0], [7.37, 12.76]], "flat": {"shape": "a line", "raised_atoms": 0, "distances_between_neighbours_ang": [3.1], "each_atom's_nearest_in_the_slab_ang": ["Se 2.32, Se 2.43, Se 2.53", "Se 2.32, Se 2.43, Se 2.53"], "heights_over_the_clean_slab's_highest_atom_but_H_ang": [1.22, 1.22], "largest_move_of_a_slab_atom_but_H_ang": 0.26, "bader_charge_e": 0.53, "atoms'_Hirshfeld_moments_muB": [1.7, 1.7], "moment_of_the_cell_muB": 4.0, "highest_filled_and_lowest_empty_level_on_the_mesh_from_the_vacuum_eV": [-4.62, -4.48], "binding_within_the_cluster_lifted_off_and_frozen_eV": 1.19, "binding_of_that_frozen_cluster_to_the_slab_eV": 4.98, "distance_to_its_periodic_image_ang": 11.6, "atoms_from_its_middle_ang": ["Ru -1.55 0.00 0.00", "Ru 1.55 0.00 0.00"], "nearest_slab_atoms_ang": ["Se 0.00 1.06 -1.37", "Se -1.82 -2.05 -1.27", "Se 1.81 -2.05 -1.27", "Se 3.56 0.98 -1.19", "Se -3.56 0.98 -1.19", "Pt -1.87 -0.03 -2.80", "Pt 1.86 -0.03 -2.80"]}, "heaped": {"shape": "a line", "raised_atoms": 1, "distances_between_neighbours_ang": [2.21], "each_atom's_nearest_in_the_slab_ang": ["Se 2.40, Se 2.41, Se 2.41", "Se 3.97"], "heights_over_the_clean_slab's_highest_atom_but_H_ang": [1.22, 3.43], "largest_move_of_a_slab_atom_but_H_ang": 0.21, "bader_charge_e": 0.34, "atoms'_Hirshfeld_moments_muB": [0.4, 2.9], "moment_of_the_cell_muB": 4.0, "highest_filled_and_lowest_empty_level_on_the_mesh_from_the_vacuum_eV": [-4.51, -4.44], "binding_within_the_cluster_lifted_off_and_frozen_eV": 2.84, "binding_of_that_frozen_cluster_to_the_slab_eV": 2.81, "distance_to_its_periodic_image_ang": 14.7, "atoms_from_its_middle_ang": ["Ru -0.04 -0.02 -1.11", "Ru 0.04 0.02 1.11"], "nearest_slab_atoms_ang": ["Se 1.75 1.01 -2.34", "Se -0.04 -2.09 -2.33", "Se -1.83 1.01 -2.33", "Pt -0.04 -0.02 -3.86"]}, "reacted": {"shape": "a line", "distances_between_neighbours_ang": [2.57], "each_atom's_nearest_in_the_slab_ang": ["Se 2.37, Se 2.37, Se 2.40", "Se 2.42, Se 2.42, Se 2.44, Se 2.46, Pt 2.67, Pt 2.72"], "heights_over_the_clean_slab's_highest_atom_but_H_ang": [1.0, -0.09], "slab_bonds_parted": {"Pt–Se": 1}, "largest_move_of_a_slab_atom_but_H_ang": 0.78, "bader_charge_e": 0.78, "atoms'_Hirshfeld_moments_muB": [1.7, -0.1], "moment_of_the_cell_muB": 2.0, "highest_filled_and_lowest_empty_level_on_the_mesh_from_the_vacuum_eV": [-5.07, -4.87], "distance_to_its_periodic_image_ang": 12.8, "atoms_from_its_middle_ang": ["Ru -1.00 0.60 0.54", "Ru 1.00 -0.60 -0.54"], "nearest_slab_atoms_ang": ["Se -2.95 1.80 -0.07", "Se 1.03 1.74 0.08", "Se -0.95 -1.78 0.26", "Se 3.12 -1.79 -0.40", "Se 1.27 -0.74 -2.99", "Pt -0.55 0.82 -2.19", "Pt 1.41 -2.93 -1.88", "Pt 3.24 0.23 -1.93"]}}, "states_in_HSE06+D3(BJ)": {"flat": {"moment_of_the_cell_muB": 4.0, "highest_filled_and_lowest_empty_level_on_the_mesh_from_the_vacuum_eV": [-4.69, -4.27]}, "heaped": {"moment_of_the_cell_muB": 4.0, "highest_filled_and_lowest_empty_level_on_the_mesh_from_the_vacuum_eV": [-4.6, -4.24]}, "clean slab": {"band_edges_from_the_vacuum_on_a_3x3_mesh_through_Gamma_eV": [-6.08, -4.12]}, "D3's_part_of_heaped_less_flat_which_can_jump_with_coordination_eV": 0.36}, "lone_adatom": {"binding_against_the_free_atom_eV": {"r²SCAN+rVV10": 3.03, "PBEsol": 3.97, "rev-vdW-DF2": 3.5, "HSE06+D3(BJ)": 2.72}, "in_r²SCAN+rVV10": {"each_atom's_nearest_in_the_slab_ang": ["Se 2.33, Se 2.48, Se 2.48, Pt 2.62"], "heights_over_the_clean_slab's_highest_atom_but_H_ang": [1.05], "largest_move_of_a_slab_atom_but_H_ang": 0.53, "bader_charge_e": 0.35, "atoms'_Hirshfeld_moments_muB": [1.5], "moment_of_the_cell_muB": 2.0, "highest_filled_and_lowest_empty_level_on_the_mesh_from_the_vacuum_eV": [-5.03, -4.59]}}, "free_atom's_unpaired_electrons": {"r²SCAN+rVV10": 4.0, "PBEsol": 4.0, "rev-vdW-DF2": 4.0, "HSE06+D3(BJ)": 4.0}, "bulk_metal_cohesive_energy_eV": {"r²SCAN+rVV10": 6.67, "PBEsol": 7.77, "rev-vdW-DF2": 7.16}, "clean_slab_in_r²SCAN+rVV10": {"band_edges_from_the_vacuum_on_a_3x3_mesh_through_Gamma_eV": [-5.95, -4.36]}, "notes_on_the_results": {"doubts": ["With 2 Ru a reacted structure lies lower in r²SCAN+rVV10, so the intact ones that the energies use are only metastable."]}, "run_times": ["relaxations with a learned potential, and not DFT, 5 runs (49 to 50 atoms): 1 to 11 s each on one shared H100.", "search for a cluster's structures on the learned potential PET-MAD-S v1.6.0, 2 runs (49 to 50 atoms): 96 to 242 s each on 8 vCPUs (AMD EPYC).", "search for a cluster's structures on the learned potential PET-OMat-S v1.0.0, 2 runs (49 to 50 atoms): 123 to 282 s each on 8 vCPUs (AMD EPYC, Intel Xeon).", "r²SCAN+rVV10 points of a first look at a cluster, in the DFT code, 10 runs (49 to 50 atoms): 150 to 1,025 s each on 8 vCPUs (AMD EPYC, AMD EPYC 9755, Intel Xeon).", "r²SCAN+rVV10 points of a first look at a cluster (first steps chosen on PET-MAD-S v1.6.0, corrected to them), in the DFT code, 7 runs (49 to 50 atoms): 167 to 1,444 s each on 8 vCPUs (AMD EPYC, Intel Xeon).", "r²SCAN+rVV10 points of a first look at a cluster (first steps chosen on PET-OMat-S v1.0.0, corrected to them), in the DFT code, 9 runs (49 to 50 atoms): 152 to 1,278 s each on 8 vCPUs (AMD EPYC, Intel Xeon).", "r²SCAN+rVV10 points that relax a cluster (first steps chosen on PET-MAD-S v1.6.0, corrected to them), in the DFT code, 6 runs (49 to 50 atoms): 83 to 1,085 s each on 8 vCPUs (AMD EPYC, AMD EPYC 9755, Intel Xeon).", "r²SCAN+rVV10 points that relax a cluster (first steps chosen on PET-OMat-S v1.0.0, corrected to them), in the DFT code, 3 runs (49 to 50 atoms): 155 to 535 s each on 8 vCPUs (AMD EPYC, Intel Xeon).", "r²SCAN+rVV10 points that relax a cluster, in the DFT code, 2 runs (49 to 50 atoms): 588 to 616 s each on 8 vCPUs (AMD EPYC, AMD EPYC 9755).", "r²SCAN+rVV10 points that relax a cluster, with the search for lower states (first steps chosen on PET-MAD-S v1.6.0, corrected to them), in the DFT code, 3 runs (49 to 50 atoms): 524 to 3,402 s each on 16 vCPUs (AMD EPYC, Intel Xeon).", "r²SCAN+rVV10 points that relax a cluster, with the search for lower states (first steps chosen on PET-OMat-S v1.0.0, corrected to them), in the DFT code (50 atoms): 893 s on 16 vCPUs (AMD EPYC).", "PBEsol points that relax a cluster, with the search for lower states (first steps chosen on PET-MAD-S v1.6.0, corrected to them), in the DFT code, 3 runs (49 to 50 atoms): 515 to 3,181 s each on 16 vCPUs (Intel Xeon).", "rev-vdW-DF2 points that relax a cluster, with the search for lower states (first steps chosen on PET-MAD-S v1.6.0, corrected to them), in the DFT code, 3 runs (49 to 50 atoms): 511 to 1,202 s each on 16 vCPUs (AMD EPYC, Intel Xeon).", "HSE06+D3(BJ) single point of a cluster on its slab, with the search for lower states, in the DFT code, 2 runs (50 atoms): 58 to 166 s each on one H100.", "r²SCAN+rVV10 single points of a cluster lifted off its slab, with the search for lower states, in the DFT code, 2 runs (2 atoms): 157 to 274 s each on 8 vCPUs (AMD EPYC).", "r²SCAN+rVV10 scan of a sheet's lattice constant in the DFT code (3 atoms): 21 s on 8 vCPUs (AMD EPYC).", "r²SCAN+rVV10 relaxation of a clean slab (48 atoms): 205 s on 16 vCPUs (AMD EPYC).", "test of whether clusters break a slab's bonds, on the learned potential PET-MAD-S v1.6.0 (52 atoms): 132 s on 4 vCPUs (AMD EPYC).", "test of whether clusters break a slab's bonds, on the learned potential PET-OMat-S v1.0.0 (52 atoms): 70 s on 4 vCPUs (AMD EPYC).", "drawing of a cluster's random starts, 14 runs (49 to 54 atoms): 2 to 5 s each on 4 vCPUs (AMD EPYC, Intel Xeon).", "PBEsol scan of a sheet's lattice constant in the DFT code (3 atoms): 13 s on 8 vCPUs (AMD EPYC).", "PBEsol relaxation of a clean slab, 2 runs (48 atoms): 14 to 170 s each on 16 vCPUs (AMD EPYC, Intel Xeon).", "rev-vdW-DF2 scan of a sheet's lattice constant in the DFT code (3 atoms): 20 s on 8 vCPUs (AMD EPYC).", "rev-vdW-DF2 relaxation of a clean slab, 2 runs (48 atoms): 17 to 191 s each on 16 vCPUs (AMD EPYC, Intel Xeon).", "HSE06+D3(BJ) single point of a cluster on its slab, with the search for lower states, in the DFT code (49 atoms): 695 s on 32 vCPUs (AMD EPYC).", "r²SCAN+rVV10 single point of a clean slab, with the search for lower states, in the DFT code (48 atoms): 186 s on 16 vCPUs (AMD EPYC).", "r²SCAN+rVV10 states of a free atom in the DFT code (1 atoms): 60 s on 8 vCPUs (AMD EPYC).", "r²SCAN+rVV10 relaxation of a bulk metal in the DFT code (2 atoms): 21 s on 8 vCPUs (AMD EPYC).", "r²SCAN+rVV10 single point of a clean slab, for its band edges, in the DFT code (48 atoms): 9 s on one H200.", "PBEsol single point of a clean slab, with the search for lower states, in the DFT code (48 atoms): 60 s on 16 vCPUs (AMD EPYC).", "PBEsol states of a free atom in the DFT code (1 atoms): 14 s on 8 vCPUs (AMD EPYC).", "PBEsol relaxation of a bulk metal in the DFT code (2 atoms): 8 s on 8 vCPUs (AMD EPYC).", "rev-vdW-DF2 single point of a clean slab, with the search for lower states, in the DFT code (48 atoms): 66 s on 16 vCPUs (AMD EPYC).", "rev-vdW-DF2 states of a free atom in the DFT code (1 atoms): 24 s on 8 vCPUs (AMD EPYC).", "rev-vdW-DF2 relaxation of a bulk metal in the DFT code (2 atoms): 9 s on 8 vCPUs (AMD EPYC).", "HSE06+D3(BJ) single point of a clean slab, with the search for lower states, in the DFT code (48 atoms): 43 s on one H200.", "HSE06+D3(BJ) states of a free atom in the DFT code (1 atoms): 29 s on 8 vCPUs (AMD EPYC).", "HSE06+D3(BJ) single point of a clean slab, for its band edges, in the DFT code (48 atoms): 16 s on one H200."]}